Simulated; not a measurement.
{"formula": "Ce2PdS4", "space_group": "Fdd2", "property": "a calculation that gave no result", "of": {"calculation": "a fit to the energies of spin orders", "settings": {"transition": "Néel"}}, "method": {"name": "a fit to the energies of spin orders, for the crystal as relaxed in r²SCAN", "program": "The DFT code for the ground state"}, "notes": ["The remaining notes are on the crystal's structure and ground state.", "r²SCAN leaves the 4f electron of trivalent Ce at the Fermi level, which can make an insulator a metal. A partly filled 4f shell has several states in r²SCAN, and a calculation can end in one that is up to 0.1 eV per atom above the lowest.", "r²SCAN can choose the wrong magnetic order, or give one to a crystal that really has none."], "caution": "The crystal's structure or ground state is in some doubt; see the notes after the results.", "structure": {"cell": {"a": 10.906, "b": 13.295, "c": 8.46}, "sites": [["Ce", "16b", 0.0486, 0.2265, 0], ["Pd", "8a", 0, 0, 0.1156], ["S", "16b", 0.0261, 0.1259, 0.7132], ["S", "16b", 0.0849, 0.1391, 0.2979]], "relaxed_in": "r²SCAN", "starting_structure": "a guess, made by putting other elements into another crystal's structure, and relaxing or resizing it with learned potentials"}, "ground_state": {"method": "r²SCAN", "program": "dft", "energy_above_hull_meV_per_atom": 72, "magnetic_order": "antiferromagnetic"}, "notes_on_the_results": {"notes": ["The calculation in r²SCAN gave no ordering temperature. The couplings were to be fitted to the energies of collinear orders. 14 runs were made, in cells of up to 28 atoms, of which 11 are left out, for moments that changed their sizes or directions. The k-meshes have 45 to 75 points. That leaves too few to fix the couplings, so there are no values. Spins that turn over or change size with their order don't follow a Heisenberg model.", "The remaining notes are on the crystal's structure and ground state.", "In r²SCAN, a gap as narrow as this crystal's is often half the real one, or less.", "Its Ce comes out tetravalent, with no moment, which is doubtful in a compound without N, O, F or Cl: in our tests Ce was trivalent in all 30 such compounds that had a gap and a measured structure, though most of their formulas ask for that. So the real crystal, if it exists, may have moments on Ce, and then a narrower gap or none, whatever the method's usual error."]}, "run_times": {"this_calculation": ["r²SCAN single point, 18 runs (spin-polarised): from 22 s (14 atoms, 75 k-points) to 1.8 min (28 atoms, 45 k-points) on 16 vCPUs, summing to 14 min.", "r²SCAN single point, 2 runs (14 atoms, 75 k-points, spin-polarised): 36 to 52 s each on 4 vCPUs (Intel Xeon).", "Together these used 3.9 vCPU-hours."]}}